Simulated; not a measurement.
{"formula": "CdPd2(PO4)2", "space_group": "Fddd", "property": "effective masses", "method": {"name": "r²SCAN without spin–orbit coupling or phonons, as the bare bands' conductivity masses, averaged over each edge's carriers at 300 K", "program": "The DFT code and BoltzTraP2 26.3.1", "known_error": "We have no test on the edges of a gap that may lie between d levels, whose masses depend strongly on the functional."}, "notes": ["A carrier's mass is the harmonic mean over directions.", "The distance to the next band is the least at one k-point, among the states within 0.1 eV of the edge.", "The remaining notes are on the crystal's structure and ground state.", "The gap of an oxide of Zn, Cd, In or tetravalent Sn in r²SCAN is often half the real one."], "caution": "Some of these results are doubtful; see the notes after them.", "structure": {"origin_choice": 2, "cell": {"a": 6.956, "b": 11.494, "c": 15.643}, "sites": [["Cd", "8a", 0.125, 0.125, 0.125], ["Pd", "16d", 0.5, 0.5, 0.5], ["P", "16g", 0.125, 0.125, 0.329], ["O", "32h", 0.0514, 0.3754, 0.2305], ["O", "32h", 0.1162, 0.0145, 0.8646]], "relaxed_in": "r²SCAN", "starting_structure": "a guess, made by putting other elements into another crystal's structure, and relaxing or resizing it with learned potentials"}, "values": {"electron_mass_mₑ": 0.95, "electron_masses_by_direction_mₑ": {"along a": 0.86, "along c": 0.93, "along b": 1.1}, "electron_density_of_states_mass_mₑ": 0.89, "effective_density_of_conduction_states_at_300_K_per_cm3": 2.1e+19, "conduction_bottom_at": "Γ", "distance_to_the_next_conduction_band_eV": 0.21, "hole_mass_mₑ": 2.3, "hole_masses_by_direction_mₑ": {"along b": 1.1, "along a": 2.9, "along c": 16}, "hole_density_of_states_mass_mₑ": 4.1, "effective_density_of_valence_states_at_300_K_per_cm3": 2.1e+20, "valence_top_at": "Γ", "distance_to_the_next_valence_band_eV": 0.0}, "ground_state": {"method": "r²SCAN", "program": "dft", "energy_above_hull_meV_per_atom": 0, "magnetic_order": "none"}, "notes_on_the_results": {"notes": ["The gap of these bands, 0.92 eV, is well under HSE06's with spin–orbit coupling, 2.62, so their edges may be other states than the real ones, or have other shapes."]}, "run_times": {"this_property": ["r²SCAN single point with band energies, 6 runs (26 atoms, 84 k-points): from 12 s (bands at 18 k-points) to 59 s (bands at 320 k-points) on 16 vCPUs (Intel Xeon), summing to 3.7 min.", "BoltzTraP2, band interpolation and Boltzmann transport (26 atoms, 4 bands, 523 irreducible k-points): 17 s on 4 vCPUs (AMD EPYC).", "Together these used 60 vCPU-minutes."]}}